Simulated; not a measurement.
{"material": "I-4 Ti₃Ge(110) on F-43m CdTe(110)", "family": "metals on semiconductors and insulators", "design": {"substrate": "CdTe", "film": "Ti3Ge", "fit": 1}, "method": "One abrupt interface between two stoichiometric slabs in vacuum, at 0 K, with the film strained to the substrate. Indices are on the axes of each space group's standard setting. Each crystal was relaxed beforehand in r²SCAN+rVV10 in VASP. The learned potential PET-MAD ranked its faces and endings, and with D3 chose the arrangement, and but for magnetic metals and some other magnets set the film's thinning and inner displacements and each slab's far face, which DFT holds as they are. r²SCAN+rVV10 in our DFT code (PAW, 480 eV, dipole correction) relaxed up to 6 Å on each side of the interface, and the same atoms of each slab alone, for up to three pairs of endings. The values are those of the pair with the highest work of separation less the cost of its two cuts, which is the potential's less what the bare slabs gain in DFT. Band edges are those of the unstrained bulk crystals in HSE06, plus any spin–orbit shift from r²SCAN in VASP, lined up by the atoms' potentials in each slab's middle, and followed to the interface along any field there.", "check_against_measurements": {"summary": "The barriers were compared with published measurements on 249 pairs, whatever face was measured and with a pair's two barriers related by its measured gap, and were 0.45 eV off for electrons and 0.53 for holes (root mean square), with the largest misses on wide gaps. Their differences between two substrates under one metal beat predicting none, though for electrons only narrowly without the gaps of over 5 eV, but those between two metals on one substrate didn't: they were 0.44 eV off against 0.38, though 70% of those measured at 0.2 eV or more had the right sign. The works were compared with those of 62 pairs, mostly from liquid drops on ceramics or glass and then raised by 28% (the median by which the solid metals' calculated surface energies exceed their liquids' measured surface tensions), and were 0.76 J/m² too high on average, most of all on nitrides, SiC and diamond, and their differences were worse than predicting none (1.04 against 0.54 J/m²). The dipole is unchecked. Where two metals' barriers were calculated to differ by 0.65 eV or more, the measured difference was typically a third of that, so a ranking of metals is the calculation's, and may not hold in real contacts. The 25 electron barriers that were calculated at 0.6 eV or less, with 1.5 eV or more for holes, were 0.5 eV too low on average. About a fifth of the library was added after this comparison: most of its magnets, ordered alloys and semimetals, every crystal of over 24 atoms, and those with Pr, Nd or a noble gas. Eleven electron barriers with those metals, seven of them Cr's, were then 0.77 eV off, or 0.43 without Cr on BN, which was 2.2 eV too low. Three more were stopped unfinished.", "properties": {"electron barrier": {"bar": "missed, with an error in a change of substrate of 0.63 eV, against a bar of 0.40 and 1.31 for predicting no change", "least_change_taken_as_resolved": "0.65 eV"}, "hole barrier": {"bar": "missed, with an error in a change of substrate of 0.80 eV, against a bar of 0.40 and 1.71 for predicting no change", "least_change_taken_as_resolved": "0.8 eV"}}, "failed": {"a barrier's change between two metals on one substrate": "an error of 0.44 eV, against a bar of 0.40 and 0.38 for predicting no change", "work of separation": "an error in a change of 1.04 J/m², against a bar of 0.45 and 0.54 for predicting no change"}}, "known_limit": "Against measurements of liquid metals on crystals with a gap, this method's works of separation did worse than predicting no change. They are those of ideal, clean faces, and can be many times the measured ones, above all on diamond, SiC and nitrides. Our DFT code often warns that a k-mesh, which is shifted off Γ, lacks the crystal's symmetry. For 107 bulk crystals with that warning, the HSE06 gaps were within 0.1 eV of VASP's. Its effect on the slabs is untested.", "warnings": ["Nothing tests how far the two crystals would react in time, or whether this interface could be grown. Other faces, endings or oxygen contents can give very different values."], "caution": "Some of these results are doubtful; see the notes after them.", "substrate": {"formula": "CdTe", "space_group": "F-43m", "lattice_lengths_A": [6.527, 6.527, 6.527], "face": "(110)", "cells_in_the_ending": 1, "outer_planes_before_relaxing": "CdTe, CdTe at 2.3 Å", "on_the_relaxed_bare_face": "each element's outermost atom lies at a depth of 0.0 Å for Te and 0.8 Å for Cd", "hse06_gap_eV": 1.29, "r2scan_rvv10_gap_without_spin_orbit_coupling_eV": 1.17, "spin_orbit_coupling_included": true, "bare_ionisation_energy_eV": 5.45, "bare_electron_affinity_eV": 4.16}, "film": {"formula": "Ti3Ge", "space_group": "I-4", "lattice_lengths_A": [10.184, 10.184, 5.129], "face": "(110)", "cells_in_the_ending": 1, "outer_planes_before_relaxing": "Ti₂, TiGe at 0.5 Å, Ge at 1.1 Å, Ti at 1.5 Å", "on_the_relaxed_bare_face": "each element's outermost atom lies at a depth of 0.0 Å for Ti and 0.1 Å for Ge", "note": "The lattice lengths are the unstrained crystal's, and the bare levels the strained film's.", "bare_work_function_eV": 3.83}, "fit": "3 cells of Ti₃Ge(110) on 4 of CdTe(110), with [1-11] along [1-1-2], in 120.5 Å² and 176 atoms; the film is strained by +4.7% and +3.9% in the plane and −2.3% along its normal", "values": {"electron_barrier_eV": 0.19, "hole_barrier_eV": 1.1, "work_of_separation_J_per_m2": 1.37, "shortest_distance_across_A": 2.74, "interface_dipole_eV": -0.52}, "standard_errors": {"electron_barrier_eV": 0.2, "hole_barrier_eV": 0.2, "interface_dipole_eV": 0.2}, "definitions": {"electron_barrier_eV": "The substrate's conduction edge less the Fermi level.", "hole_barrier_eV": "The Fermi level less the substrate's valence edge.", "work_of_separation_J_per_m2": "The energy to part the interface into two relaxed slabs, with the film still strained.", "shortest_distance_across_A": "The shortest distance between an atom of the substrate and one of the film.", "interface_dipole_eV": "How far joining raises the film's levels against the substrate's, from where a common vacuum level puts them.", "standard_errors": "Rough allowances for tied endings, a field in a slab, charge in r²SCAN's bands or a semimetal's gap on the k-mesh. They aren't statistical, and leave out the method's own error."}, "search": ["the learned potential PET-MAD, with D3's dispersion, relaxed 32 placings, and has a work of separation of 1.48 J/m² for this one", "CdTe ends, before relaxing and in one cell of its face, in CdTe, CdTe at 2.3 Å", "Ti₃Ge ends, before relaxing and in one cell of its face, in Ti₂, TiGe at 0.5 Å, Ge at 1.1 Å, Ti at 1.5 Å"], "other_endings": [], "bonding": "shortest distance across 2.74 Å (Ti–Te, the film's atom first); contacts within 1.17 times their covalent radii and 0.7 Å of both atoms' shortest: Ti–Te 9.1 per nm² at 2.74–3.31 Å, Ti–Cd 10.8 per nm² at 2.79–3.43 Å", "structure": {"cell_A": [[4.615, 6.527, 0.0], [-13.846, 6.527, 0.0], [0.0, 0.0, 50.4]], "symbols": "Cd Te Cd Te Cd Te Cd Te Cd Te Cd Te Cd Te Cd Te Cd Te Cd Te Cd Te Cd Te Cd Te Cd Te Cd Te Cd Te Cd Te Cd Te Cd Te Cd Te Cd Te Cd Te Cd Te Cd Te Cd Te Cd Te Cd Te Cd Te Cd Te Cd Te Cd Te Cd Te Cd Te Cd Te Cd Te Cd Te Cd Te Cd Te Cd Te Cd Te Ti Ti Ge Ti Ge Ti Ti Ti Ti Ti Ti Ge Ti Ge Ti Ti Ti Ti Ge Ti Ge Ti Ti Ti Ti Ti Ti Ge Ti Ge Ti Ti Ti Ti Ge Ti Ge Ti Ti Ti Ti Ti Ti Ge Ti Ge Ti Ti Ti Ti Ge Ti Ge Ti Ti Ti Ti Ti Ti Ge Ti Ge Ti Ti Ti Ti Ge Ti Ge Ti Ti Ti Ti Ti Ti Ge Ti Ge Ti Ti Ti Ti Ge Ti Ge Ti Ti Ti Ti Ti Ti Ge Ti Ge Ti Ti", "substrate_atoms": 80, "positions_from_the_learned_potential_A": [[-6.93, 10.26, 8.45], [-9.23, 11.57, 7.64], [-9.23, 6.46, 10.06], [-6.93, 8.11, 10.19], [-6.92, 9.79, 12.45], [-9.23, 11.42, 12.45], [-9.23, 13.05, 14.76], [-6.92, 8.16, 14.76], [-6.92, 9.79, 17.07], [-9.23, 11.42, 17.07], [-9.23, 6.53, 19.37], [-6.92, 8.16, 19.37], [-6.92, 9.79, 21.68], [-9.23, 11.42, 21.68], [-9.23, 6.53, 23.99], [-6.92, 8.16, 23.99], [-7.15, 10.0, 26.02], [-9.32, 11.67, 26.57], [-9.53, 6.06, 28.55], [-7.38, 8.11, 28.19], [-6.93, 3.73, 8.45], [-9.23, 5.04, 7.64], [-4.62, 6.46, 10.06], [-2.31, 8.11, 10.19], [-2.31, 9.79, 12.45], [-9.23, 4.9, 12.45], [-9.23, 6.53, 14.76], [-2.31, 8.16, 14.76], [-6.92, 3.26, 17.07], [-9.23, 4.9, 17.07], [-4.62, 6.53, 19.37], [-2.31, 8.16, 19.37], [-2.31, 9.79, 21.68], [-9.23, 4.9, 21.68], [-4.62, 6.53, 23.99], [-2.31, 8.16, 23.99], [-6.77, 3.45, 26.07], [-9.27, 4.77, 26.14], [-4.85, 6.34, 29.04], [-2.48, 8.48, 28.46], [2.3, 3.73, 8.45], [-0.0, 5.04, 7.64], [-9.23, 12.99, 10.06], [-11.54, 8.11, 10.19], [2.31, 3.26, 12.45], [-0.0, 4.9, 12.45], [0.0, 6.53, 14.76], [-11.54, 8.16, 14.76], [2.31, 3.26, 17.07], [0.0, 4.9, 17.07], [0.0, 0.0, 19.37], [-11.54, 8.16, 19.37], [-11.54, 9.79, 21.68], [-0.0, 4.9, 21.68], [0.0, 0.0, 23.99], [-11.54, 8.16, 23.99], [-11.44, 9.83, 26.28], [-0.01, 4.83, 26.24], [-7.83, 11.02, 29.17], [-11.79, 8.11, 28.51], [-2.31, 3.73, 8.45], [-4.62, 5.04, 7.64], [-0.0, 6.46, 10.06], [-2.31, 1.58, 10.19], [-2.31, 3.26, 12.45], [-4.62, 4.9, 12.45], [-4.62, 6.53, 14.76], [-2.31, 1.63, 14.76], [-2.31, 3.26, 17.07], [-4.62, 4.9, 17.07], [0.0, 6.53, 19.37], [-2.31, 1.63, 19.37], [-2.31, 3.26, 21.68], [-4.62, 4.9, 21.68], [0.0, 6.53, 23.99], [-2.31, 1.63, 23.99], [-2.32, 3.22, 26.33], [-4.52, 5.04, 26.46], [-0.4, 6.41, 28.49], [-2.13, 1.78, 29.03], [-5.06, 6.31, 42.72], [-3.7, 9.01, 42.76], [-5.58, 10.92, 42.65], [-8.05, 5.98, 42.41], [-6.24, 4.05, 42.17], [-6.43, 8.41, 41.58], [-3.96, 10.46, 40.49], [-3.95, 7.61, 40.37], [-6.25, 5.92, 40.11], [-8.93, 6.94, 40.02], [-6.21, 8.67, 38.84], [-9.92, 4.83, 38.46], [-3.41, 9.4, 37.95], [-5.66, 4.25, 37.93], [-7.68, 6.13, 37.57], [-4.75, 6.69, 37.46], [-6.7, 8.58, 35.98], [-5.18, 11.13, 35.88], [-4.11, 8.63, 35.51], [-6.61, 3.84, 35.49], [-7.83, 6.28, 35.0], [-5.02, 6.25, 34.65], [-2.36, 8.25, 33.31], [-5.61, 9.69, 33.42], [-7.94, 8.14, 33.1], [-7.58, 4.55, 33.06], [-4.87, 6.33, 31.86], [-3.99, 9.0, 31.48], [-9.78, 4.8, 31.06], [-7.57, 6.31, 31.17], [-6.46, 3.78, 30.62], [-6.46, 8.73, 30.68], [-1.98, 1.96, 42.72], [-0.62, 4.66, 42.76], [-2.5, 6.57, 42.65], [-0.36, 8.16, 42.41], [1.45, 6.23, 42.17], [-3.35, 4.06, 41.58], [-0.88, 6.11, 40.49], [-0.88, 3.26, 40.37], [-3.17, 1.57, 40.11], [-1.23, 9.11, 40.02], [-3.14, 4.32, 38.84], [-2.22, 7.0, 38.46], [-0.33, 5.05, 37.95], [2.03, 6.43, 37.93], [0.01, 8.3, 37.57], [-1.68, 2.34, 37.46], [-3.62, 4.23, 35.98], [-2.11, 6.78, 35.88], [-1.03, 4.28, 35.51], [1.09, 6.01, 35.49], [-0.13, 8.44, 35.0], [-1.92, 1.9, 34.63], [0.59, 3.87, 33.38], [-2.47, 5.29, 33.29], [-4.82, 3.81, 33.19], [0.14, 6.71, 33.03], [-1.73, 2.11, 31.86], [-0.77, 4.69, 31.29], [-2.13, 6.95, 30.78], [-0.1, 8.53, 31.32], [1.4, 6.17, 30.66], [-3.4, 4.23, 30.64], [-8.14, 10.67, 42.72], [-11.39, 6.84, 42.76], [0.58, 2.22, 42.65], [-11.13, 10.33, 42.41], [-9.32, 8.4, 42.17], [4.34, 6.24, 41.58], [-11.65, 8.28, 40.49], [-7.03, 11.97, 40.37], [-9.33, 10.27, 40.11], [1.84, 4.76, 40.02], [4.56, 6.49, 38.84], [0.85, 2.65, 38.46], [-11.1, 7.22, 37.95], [-8.74, 8.6, 37.93], [-10.75, 10.48, 37.57], [-7.83, 11.04, 37.46], [4.07, 6.4, 35.98], [0.97, 2.43, 35.88], [-11.8, 6.45, 35.51], [-9.68, 8.19, 35.49], [-10.92, 10.64, 34.96], [-8.12, 10.6, 34.66], [-10.11, 6.07, 33.43], [0.59, 1.03, 33.38], [2.9, 5.98, 33.04], [-10.59, 9.07, 32.9], [-7.92, 10.81, 31.95], [-11.59, 6.88, 31.53], [1.24, 2.79, 30.84], [-10.45, 10.89, 30.9], [-9.46, 8.23, 30.49], [-0.19, 0.23, 30.41]], "relaxed_positions_A": [[-6.93, 10.26, 8.45], [-9.23, 11.57, 7.64], [-9.23, 6.46, 10.06], [-6.93, 8.11, 10.19], [-6.92, 9.79, 12.45], [-9.23, 11.42, 12.45], [-9.23, 13.05, 14.76], [-6.92, 8.16, 14.76], [-6.92, 9.79, 17.07], [-9.23, 11.42, 17.07], [-9.23, 6.53, 19.37], [-6.92, 8.16, 19.37], [-6.92, 9.79, 21.68], [-9.23, 11.42, 21.68], [-9.23, 6.53, 23.99], [-6.92, 8.16, 23.99], [-7.19, 9.99, 26.06], [-9.34, 11.69, 26.56], [-9.46, 5.95, 28.53], [-7.41, 8.1, 28.19], [-6.93, 3.73, 8.45], [-9.23, 5.04, 7.64], [-4.62, 6.46, 10.06], [-2.31, 8.11, 10.19], [-2.31, 9.79, 12.45], [-9.23, 4.9, 12.45], [-9.23, 6.53, 14.76], [-2.31, 8.16, 14.76], [-6.92, 3.26, 17.07], [-9.23, 4.9, 17.07], [-4.62, 6.53, 19.37], [-2.31, 8.16, 19.37], [-2.31, 9.79, 21.68], [-9.23, 4.9, 21.68], [-4.62, 6.53, 23.99], [-2.31, 8.16, 23.99], [-6.74, 3.46, 26.07], [-9.27, 4.71, 26.06], [-4.83, 6.35, 29.05], [-2.47, 8.5, 28.45], [2.3, 3.73, 8.45], [-0.0, 5.04, 7.64], [-9.23, 12.99, 10.06], [-11.54, 8.11, 10.19], [2.31, 3.26, 12.45], [0.0, 4.9, 12.45], [0.0, 6.53, 14.76], [-11.54, 8.16, 14.76], [2.31, 3.26, 17.07], [0.0, 4.9, 17.07], [0.0, 0.0, 19.37], [-11.54, 8.16, 19.37], [-11.54, 9.79, 21.68], [0.0, 4.9, 21.68], [0.0, 0.0, 23.99], [-11.54, 8.16, 23.99], [-11.43, 9.8, 26.33], [0.03, 4.87, 26.26], [-7.61, 11.08, 29.18], [-11.81, 8.01, 28.52], [-2.31, 3.73, 8.45], [-4.62, 5.04, 7.64], [-0.0, 6.46, 10.06], [-2.31, 1.58, 10.19], [-2.31, 3.26, 12.45], [-4.62, 4.9, 12.45], [-4.62, 6.53, 14.76], [-2.31, 1.63, 14.76], [-2.31, 3.26, 17.07], [-4.62, 4.9, 17.07], [0.0, 6.53, 19.37], [-2.31, 1.63, 19.37], [-2.31, 3.26, 21.68], [-4.62, 4.9, 21.68], [0.0, 6.53, 23.99], [-2.31, 1.63, 23.99], [-2.27, 3.25, 26.35], [-4.49, 5.05, 26.44], [-0.31, 6.53, 28.51], [-2.12, 1.74, 29.1], [-5.06, 6.33, 42.71], [-3.7, 9.03, 42.76], [-5.58, 10.94, 42.64], [-8.05, 6.0, 42.4], [-6.24, 4.07, 42.16], [-6.43, 8.43, 41.58], [-3.96, 10.48, 40.49], [-3.96, 7.63, 40.37], [-6.25, 5.94, 40.1], [-8.93, 6.96, 40.02], [-6.22, 8.69, 38.84], [-9.92, 4.85, 38.46], [-3.41, 9.42, 37.95], [-5.67, 4.27, 37.93], [-7.68, 6.15, 37.57], [-4.76, 6.71, 37.46], [-6.7, 8.6, 35.98], [-5.19, 11.15, 35.87], [-4.11, 8.65, 35.51], [-6.61, 3.86, 35.49], [-7.83, 6.3, 35.01], [-5.05, 6.29, 34.63], [-2.34, 8.29, 33.29], [-5.65, 9.7, 33.42], [-7.93, 8.19, 33.17], [-7.62, 4.55, 33.05], [-4.88, 6.31, 31.85], [-4.02, 8.96, 31.45], [-9.78, 4.8, 31.1], [-7.59, 6.35, 31.19], [-6.46, 3.79, 30.65], [-6.49, 8.72, 30.7], [-1.99, 1.98, 42.71], [-0.62, 4.68, 42.76], [-2.5, 6.59, 42.64], [-0.36, 8.18, 42.4], [1.45, 6.25, 42.16], [-3.35, 4.08, 41.58], [-0.89, 6.13, 40.49], [-0.88, 3.28, 40.37], [-3.18, 1.59, 40.1], [-1.24, 9.13, 40.02], [-3.14, 4.34, 38.84], [-2.23, 7.02, 38.46], [-0.33, 5.07, 37.95], [2.03, 6.44, 37.93], [0.01, 8.32, 37.57], [-1.68, 2.36, 37.46], [-3.63, 4.24, 35.98], [-2.11, 6.8, 35.87], [-1.03, 4.3, 35.51], [1.08, 6.03, 35.49], [-0.15, 8.46, 35.0], [-1.93, 1.93, 34.64], [0.65, 3.9, 33.36], [-2.5, 5.31, 33.29], [-4.82, 3.86, 33.22], [0.12, 6.72, 33.03], [-1.81, 2.09, 31.91], [-0.8, 4.67, 31.29], [-2.13, 6.95, 30.8], [-0.08, 8.54, 31.32], [1.39, 6.11, 30.72], [-3.38, 4.22, 30.65], [-8.14, 10.69, 42.71], [-11.39, 6.86, 42.76], [0.57, 2.24, 42.64], [-11.13, 10.35, 42.4], [-9.32, 8.42, 42.16], [4.34, 6.26, 41.58], [-11.66, 8.3, 40.49], [-7.03, 11.99, 40.37], [-9.33, 10.29, 40.1], [1.84, 4.78, 40.02], [4.55, 6.51, 38.84], [0.85, 2.67, 38.46], [-11.1, 7.24, 37.95], [-8.74, 8.62, 37.93], [-10.76, 10.5, 37.57], [-7.83, 11.06, 37.46], [4.07, 6.42, 35.98], [0.97, 2.45, 35.87], [-11.8, 6.47, 35.51], [-9.69, 8.21, 35.49], [-10.94, 10.64, 34.98], [-8.15, 10.64, 34.66], [-10.07, 6.13, 33.44], [0.55, 1.04, 33.37], [2.9, 5.99, 33.08], [-10.64, 9.03, 32.94], [-7.99, 10.8, 31.94], [-11.61, 6.85, 31.53], [1.21, 2.75, 30.82], [-10.51, 10.82, 30.91], [-9.47, 8.19, 30.5], [-0.25, 0.14, 30.5]], "largest_force_eV_per_A": 0.023}, "notes_on_the_results": {"warnings": ["The Fermi level has reached r²SCAN's own conduction band, whose carriers hold it back, so the barriers are less sure. The edges are read just behind the relaxed atoms.", "The joined cell has rearranged, moving an atom of Cd in CdTe by 2.6 Å, and another search could end elsewhere."]}, "run_times": ["structure search with the learned potential PET-MAD and D3 (176 atoms): 267 s on 16 vCPUs (AMD EPYC).", "r²SCAN+rVV10 potentials and edges of a bulk crystal in our DFT code (2 atoms): 4 s on 16 vCPUs (AMD EPYC).", "HSE06 band edges of a bulk crystal in our DFT code (2 atoms): 9 s on 16 vCPUs (AMD EPYC).", "r²SCAN+rVV10 relaxation of a slab in our DFT code, 3 runs (80 to 176 atoms): 84 to 1,897 s each on 16 vCPUs (Intel Xeon).", "r²SCAN+rVV10 single point of a slab in our DFT code (176 atoms): 178 s on 60 vCPUs (AMD EPYC).", "r²SCAN+rVV10 single point of a slab in our DFT code, 2 runs (80 to 96 atoms): 80 to 231 s each on 16 vCPUs (Intel Xeon)."]}